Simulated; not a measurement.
{"property": "local vibrational modes of a defect", "host": "α-quartz SiO₂", "formula": "SiO2", "defect": "Be on a site of Si", "symbol": "Be_Si", "charge": "-2", "space_group_of_the_host": "P3_221", "series": ["Local modes of an atom on a site of Si in α-quartz SiO₂", "Local modes of Be_Si in α-quartz SiO₂, by charge", "Local modes of Be_Si(-2) across hosts"], "method": "Every value is calculated by DFT, and not measured, in the plane-wave PAW program VASP 6.6.1, and is in the meta-GGA r²SCAN unless it's under another method's name. The cell has 72 sites, on the lattice of r²SCAN in our DFT code, with one mean-value k-point, a cutoff of 500 eV and the PAW files Be, O_GW_new and Si. Its charge has a uniform background, and its forces no correction for that. Each run began with a rough one in PBEsol, from neutral atoms, whose mismatch in charge can set off a BRMIX warning there. The form and spin that it starts from were the lowest at this charge in HSE06, in a search of many sites, shapes and spins in our DFT code, in which this charge is stable for some Fermi levels. That leaves out states whose carrier spreads into the host's bands. Such a search misses a lower form in about 4% of cases. r²SCAN relaxed that start, and moved the light atom (Be#1) by ±0.02 Å along three axes. The other force constants began as the perfect supercell's in r²SCAN, with guessed springs for new bonds. Those that a local mode needs were then calculated, by further moves along it, until at least 95% of it lay along calculated moves. That analysis is by our own code. To compare methods, the screened hybrid HSE06 and the GGAs PBEsol and RPBE were each set to relax the defect in that cell, and to move one light atom there along its stiffest axis. All keep that one lattice. Each method's own would change its values. There is no dispersion term, spin–orbit coupling, temperature or zero-point expansion of the lattice.", "lab_check": "For modes of heavier atoms, r²SCAN passed a check against 45 measured lines in semiconductors, with none in an oxide. It found no mode for one. Its harmonic values of the rest were 2.0% off on average and 9% at worst, and its changes between defects in one host were 8% off, with the right sign in 269 of the 270 that were over 3%. HSE06 was about 2% off, and PBEsol and RPBE 3 to 4% too low. Over both H and heavier atoms, 45 isotope shifts were 4.6% off. Most of the measured lines were read in abstracts, reviews and tables, and no mode in a gap of the host's bands was among them.", "known_error": "In 95 defects in oxides, nitrides and other crystals with wide gaps, a cell of about twice this size changed local modes by 0.5% on average and 2.6% at most, but for one that relaxed otherwise. A 2×2×2 k-mesh changed those of about 120 defects by 0.2% on average and 3% at most. Harder PAW files at 950 eV changed 115 defects' modes by 0.5% on average and 7% at most. Moving every atom changed three defects' by at most 0.2%. A mode near a band's edge can count as local in one cell and not in another, and one can be missed if it's weakly localised, above all in a gap, or if it lies mostly on a displaced neighbour. Under 1,000 cm⁻¹ HSE06's values, which come from its forces, are now and then rough. ", "definitions": "A local mode here lies outside the perfect crystal's phonon bands (over 1% above their top, or in a gap and 2.5% clear of them), and has at least 30% of its kinetic energy on the light atoms and their neighbours. The defect's other atoms may have modes of their own, which are given apart, and only where they were calculated and lie over 2% above the bands. The point group is that of the atoms within about 3 Å of the defect, to 0.05 Å. Modes that it makes degenerate are given as one, at their mean, since the cell's shape and its k-points can split them, and can lower the point group too. Wavenumbers are harmonic unless they're called anharmonic, and are for each element's commonest isotope. Whether a mode shows in infrared absorption or Raman scattering isn't calculated. A light atom's force constants and own wavenumbers are with every other atom held, along its three principal axes, and aren't lines of a spectrum. Its quartiles are those of the wavenumbers among which its kinetic energy along that axis is shared once all atoms move. Inside the host's bands these are rough, since they rest mostly on the perfect crystal's force constants, and are no sharp lines. A small v is a vacancy.", "structure_in_r²SCAN": {"shape": "One Be lies on a 4-fold site of Si, with 4 O at 1.62 to 1.64 Å.", "point_group": "C2", "atoms_Å": {"Be#1": "0.000 0.000 0.000", "O#2": "-0.598 1.413 -0.528", "O#3": "1.516 0.219 0.541", "O#4": "-0.003 -1.074 -1.229", "O#5": "-0.930 -0.574 1.218"}, "largest_force_left_eV/Å": 0.009}, "electrons_in_r²SCAN": {"net_spin_μB": 0, "least_gap_within_one_spin_at_the_k_point_eV": 5.42, "energies_of_other_net_spins_above_it_unrelaxed_eV": {"2 μB": 5.94}}, "top_of_the_host's_phonon_bands_in_r²SCAN": "1226 cm⁻¹, from the force constants of a perfect cell of 144 sites. Those lack the long-range field of the longest longitudinal optical waves, which may lie higher, or in a gap. Without that field a gap among the optical bands can also close, and a mode in it then isn't listed.", "local_modes": "In r²SCAN none was found about Be#1, whose motion is shared among the host's own modes, or only weakly localised.", "light_atoms_in_r²SCAN": [{"atom": "Be#1", "neighbours_Å": {"O#2": 1.623, "O#3": 1.624, "O#4": 1.632, "O#5": 1.636}, "principal_axes": [{"axis": "-0.79 0.47 -0.39", "force_constant_eV/Å²": 16.0, "own_wavenumber_cm⁻¹": 694, "quartiles_cm⁻¹": [650, 730, 760]}, {"axis": "-0.22 0.38 0.90", "force_constant_eV/Å²": 14.2, "own_wavenumber_cm⁻¹": 654, "quartiles_cm⁻¹": [600, 690, 720]}, {"axis": "0.57 0.80 -0.20", "force_constant_eV/Å²": 13.9, "own_wavenumber_cm⁻¹": 646, "quartiles_cm⁻¹": [550, 710, 710]}]}], "own_wavenumber_of_Be#1_along_its_stiffest_axis": {"by_method_cm⁻¹": {"r²SCAN": 694, "HSE06": 713, "PBEsol": 702, "RPBE": 691}, "methods'_range_as_%_of_their_mean": 3.2}, "bonds_by_method_Å": {"mean from Be#1 to O#2, O#3, O#4 and O#5": {"r²SCAN": 1.629, "HSE06": 1.623, "PBEsol": 1.628, "RPBE": 1.638}}, "host_crystal": {"primitive_cell_Å": ["4.9192 0.0000 0.0000", "-2.4596 4.2602 0.0000", "0.0000 0.0000 5.4160"], "supercell_matrices": {"72 sites": [[-1, -2, -1], [1, 2, -1], [2, 0, -1]]}}, "run_times": ["r²SCAN relaxation, force constants and local modes, in VASP, in the small cell (72 atoms): 1,618 s on 16 vCPUs (AMD EPYC).", "HSE06 relaxation and displacements, in VASP, in the small cell (72 atoms): 1,207 s on 16 vCPUs (Intel Xeon).", "PBEsol relaxation and displacements, in VASP, in the small cell (72 atoms): 339 s on 16 vCPUs (AMD EPYC).", "RPBE relaxation and displacements, in VASP, in the small cell (72 atoms): 255 s on 16 vCPUs (AMD EPYC).", "r²SCAN single point at another spin, in VASP, in the small cell (72 atoms): 135 s on 16 vCPUs (Intel Xeon)."]}